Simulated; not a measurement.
{"series": "Paramagnetic pairs with Be on a site of B in cubic BN, at the charge 0", "what_changes": "its partner (a small v is a vacancy)", "about": "These values are gathered from the members' own records, and the series may have further members that aren't given here. A pair of members is compared in the methods that have both. The methods disagree on it if two put it in opposite orders, each by more than any stated margin, and it's otherwise too close to tell if one is within that margin. Signs are counted likewise. A percentage is null where the mean size is within the margin. Agreement between methods doesn't show that they're right.", "quantities": [{"quantity": "the principal hyperfine coupling of ¹¹B, for the shell and along the axis where it's largest in HSE06, in MHz", "methods_and_checks": ["These are calculated by DFT in VASP, in HSE06, a dielectric-dependent PBE0, r²SCAN and PBEsol, all at HSE06's static structure, with no spin–orbit coupling. Even in the hybrids, a small isotropic part can be off by tens of per cent or more for that reason, as each record's tests on radicals show. Each cell has one k-point. For the same spin density a coupling goes as 1/S. Against measured couplings, HSE06's median error in size was 7% for nuclei other than transition-metal guests' own, which passed our check, and 39% for those, which missed it: d³ and d⁵ ions were too small, and the d⁷ and d⁸ ions of Co, Ni and Cu too large."], "members": [{"member": "Mg_B, S = 1", "HSE06": -11.9, "DD-PBE0": -11.6, "r²SCAN": -12.3, "PBEsol": -7.54}, {"member": "v_B, S = 1", "note": "another state is close; has opposed spins", "HSE06": -12.7}]}, {"quantity": "the principal hyperfine coupling of ¹⁴N, for the shell and along the axis where it's largest in HSE06, in MHz", "methods_and_checks": ["These are calculated by DFT in VASP, in HSE06, a dielectric-dependent PBE0, r²SCAN and PBEsol, all at HSE06's static structure, with no spin–orbit coupling. Even in the hybrids, a small isotropic part can be off by tens of per cent or more for that reason, as each record's tests on radicals show. Each cell has one k-point. For the same spin density a coupling goes as 1/S. Against measured couplings, HSE06's median error in size was 7% for nuclei other than transition-metal guests' own, which passed our check, and 39% for those, which missed it: d³ and d⁵ ions were too small, and the d⁷ and d⁸ ions of Co, Ni and Cu too large."], "members": [{"member": "Mg_B, S = 1", "HSE06": 44.6, "DD-PBE0": 43.4, "r²SCAN": 45.6, "PBEsol": 29.4}, {"member": "v_B, S = 1", "note": "another state is close; has opposed spins", "HSE06": 57.7}]}]}